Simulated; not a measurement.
{"material": "Ia-3 Dy₂O₃(110) on P6₃/mmc LiO(11-20)", "family": "junctions of semiconductors and insulators", "design": {"substrate": "LiO", "film": "Dy2O3", "fit": 1}, "method": "One abrupt interface between two stoichiometric slabs in vacuum, at 0 K, with the film strained to the substrate. Indices are on the axes of each space group's standard setting. Each crystal was relaxed beforehand in r²SCAN+rVV10 in VASP. The learned potential PET-MAD ranked its faces and endings, and with D3 chose the arrangement, and but for magnetic metals and some other magnets set the film's thinning and inner displacements and each slab's far face, which DFT holds as they are. r²SCAN+rVV10 in our DFT code (PAW, 480 eV, dipole correction) relaxed up to 6 Å on each side of the interface, and the same atoms of each slab alone, for up to three pairs of endings. The values are those of the pair with the highest work of separation less the cost of its two cuts, which is the potential's less what the bare slabs gain in DFT. Band edges are those of the unstrained bulk crystals in HSE06, plus any spin–orbit shift from r²SCAN in VASP, lined up by the atoms' potentials in each slab's middle, and followed to the interface along any field there.", "check_against_measurements": {"summary": "The valence offsets were compared with published measurements on 103 pairs, whatever face was measured, and the conduction offsets on 40, many of them derived from measured gaps. They were 0.91 and 0.93 eV off (root mean square). Half of the valence offsets were within 0.38 eV, but 19 missed by over 1 eV, and the worst by 3.9 eV. Sorted afterwards, those with a face that is said to be made neutral by a partly filled plane, or with a warning of a field, did no better than predicting no change, and those with a gap of over 6 eV were about 1.2 eV off. The work and the dipole are unchecked. About a fifth of the library was added after this comparison: most of its magnets, ordered alloys and semimetals, every crystal of over 24 atoms, and those with Pr, Nd or a noble gas.", "properties": {"valence offset": {"bar": "missed, with a mean error in a change of 0.92 eV, against a bar of 0.35 and 1.76 for predicting no change", "least_change_taken_as_resolved": "0.95 eV"}, "conduction offset": {"bar": "missed, with a mean error in a change of 0.70 eV, against a bar of 0.35 and 1.42 for predicting no change", "least_change_taken_as_resolved": "0.95 eV"}}}, "known_limit": "Where our DFT code holds a lanthanide's 4f shell in the core, it uses pslibrary's PAW files with an added f projector. That projector was set by agreement with VASP, so a repeat in VASP isn't wholly independent.", "warnings": ["The 4f electrons of Dy are held in the core, as for a trivalent atom, by pslibrary's PAW files with an added f projector that was set by agreement with VASP.", "Only those faces of Dy₂O₃ that have small cells were tried, so it may have one of lower energy.", "Nothing tests how far the two crystals would react in time, or whether this interface could be grown. Other faces, endings or oxygen contents can give very different values."], "caution": "Some of these results are doubtful; see the notes after them.", "substrate": {"formula": "LiO", "space_group": "P6_3/mmc", "lattice_lengths_A": [3.1, 3.1, 7.562], "face": "(11-20)", "cells_in_the_ending": 1, "outer_planes_before_relaxing": "Li₄O₄, Li₄O₄ at 1.6 Å", "on_the_relaxed_bare_face": "each element's outermost atom lies at a depth of 0.0 Å for Li and 0.1 Å for O", "hse06_gap_eV": 4.36, "r2scan_rvv10_gap_without_spin_orbit_coupling_eV": 2.72, "spin_orbit_coupling_included": false, "bare_ionisation_energy_eV": 6.09, "bare_electron_affinity_eV": 1.73}, "film": {"formula": "Dy2O3", "space_group": "Ia-3", "lattice_lengths_A": [10.57, 10.57, 10.57], "face": "(110)", "cells_in_the_ending": 1, "outer_planes_before_relaxing": "DyO₃, Dy₃O₂ at 0.4 Å, O at 0.6 Å, Dy₃O₃ at 2.1 Å", "on_the_relaxed_bare_face": "each element's outermost atom lies at a depth of 0.0 Å for O and 0.2 Å for Dy", "note": "The lattice lengths are the unstrained crystal's, and the bare levels the strained film's.", "hse06_gap_eV": 5.49, "r2scan_rvv10_gap_without_spin_orbit_coupling_eV": 4.43, "spin_orbit_coupling_included": true, "bare_ionisation_energy_eV": 6.09, "bare_electron_affinity_eV": 0.6}, "fit": "1 cell of Dy₂O₃(110) on 2 of LiO(11-20), with [1-11] along [1-10-1], in 81.2 Å² and 276 atoms; the film is strained by +1.6% and +1.2% in the plane and −1.1% along its normal", "values": {"valence_offset_eV": -0.09, "conduction_offset_eV": 1.04, "work_of_separation_J_per_m2": 1.53, "shortest_distance_across_A": 1.82, "interface_dipole_eV": -0.08, "alignment": "between types I and II, as the two valence edges are nearly level"}, "standard_errors": {"work_of_separation_J_per_m2": 0.02, "valence_offset_eV": 0.12, "conduction_offset_eV": 0.12, "interface_dipole_eV": 0.02, "shortest_distance_across_A": 0.01}, "definitions": {"valence_offset_eV": "The film's valence edge less the substrate's.", "conduction_offset_eV": "The film's conduction edge less the substrate's.", "work_of_separation_J_per_m2": "The energy to part the interface into two relaxed slabs, with the film still strained.", "shortest_distance_across_A": "The shortest distance between an atom of the substrate and one of the film.", "interface_dipole_eV": "How far joining raises the film's levels against the substrate's, from where a common vacuum level puts them.", "standard_errors": "Rough allowances for tied endings, a field in a slab, charge in r²SCAN's bands or a semimetal's gap on the k-mesh. They aren't statistical, and leave out the method's own error."}, "search": ["the learned potential PET-MAD, with D3's dispersion, relaxed 32 placings of 2 pairs of endings, and has a work of separation of 1.59 J/m² for this one", "LiO ends, before relaxing and in one cell of its face, in Li₄O₄, Li₄O₄ at 1.6 Å", "Dy₂O₃ ends, before relaxing and in one cell of its face, in DyO₃, Dy₃O₂ at 0.4 Å, O at 0.6 Å, Dy₃O₃ at 2.1 Å", "the potential has no spin, and was given Y in place of Dy"], "other_endings": ["in the same DFT with Dy₂O₃ ending in Dy₃O₃, DyO₃ at 0.4 Å, DyO₃ at 1.9 Å, Dy₃O₂ at 2.2 Å, which ranks 0.03 J/m² behind: valence offset +0.15 eV, conduction offset +1.28 eV, dipole −0.04 eV and work of separation 1.49 J/m², with a bare ionisation energy of 5.90 eV for Dy₂O₃ and O–Li nearest across (its joined cell's furthest atom, of O, moved 2.21 Å; less sure, for a rearranged joined cell)", "another pair of endings ties with the first, in this ranking or in the potential's alone, so its values could have come first"], "bonding": "shortest distance across 1.82 Å (O–Li, the film's atom first); contacts within 1.17 times their covalent radii and 0.7 Å of both atoms' shortest: O–Li 7.4 per nm² at 1.82–2.04 Å, Dy–O 9.8 per nm² at 2.36–2.90 Å", "structure": {"cell_A": [[5.37, 7.562, 0.0], [-5.37, 7.562, 0.0], [0.0, 0.0, 48.0]], "symbols": "Li Li Li Li O O O O Li Li Li Li O O O O Li Li Li Li O O O O Li Li Li Li O O O O Li Li Li Li O O O O Li Li Li Li O O O O Li Li Li Li O O O O Li Li Li Li O O O O Li Li Li Li O O O O Li Li Li Li O O O O Li Li Li Li O O O O Li Li Li Li O O O O Li Li Li Li O O O O Li Li Li Li O O O O Li Li Li Li O O O O Li Li Li Li O O O O Li Li Li Li O O O O Li Li Li Li O O O O Li Li Li Li O O O O Li Li Li Li O O O O Li Li Li Li O O O O Li Li Li Li O O O O Dy O O O Dy Dy O O O Dy O Dy O O Dy Dy O O Dy O Dy O O O Dy Dy O O O Dy O Dy O O Dy Dy O O Dy O Dy O O O Dy Dy O O O Dy O Dy O O Dy Dy O O Dy O Dy O O O Dy Dy O O O Dy O Dy O O Dy Dy O O Dy O Dy O O O Dy Dy O O O Dy O Dy O O Dy Dy O O Dy O", "substrate_atoms": 176, "positions_from_the_learned_potential_A": [[-0.0, 7.56, 7.11], [0.0, 11.34, 7.11], [-2.13, 9.45, 6.9], [2.14, 5.67, 6.9], [-1.57, 12.47, 6.95], [1.58, 2.65, 6.95], [-3.79, 8.69, 6.95], [3.8, 6.43, 6.94], [-2.69, 7.57, 8.42], [-2.68, 11.34, 8.42], [0.82, 1.89, 8.49], [-0.81, 13.24, 8.49], [1.01, 4.91, 8.39], [-1.0, 10.21, 8.39], [-1.01, 8.69, 8.39], [1.01, 6.43, 8.39], [-0.0, 7.56, 10.05], [-0.0, 11.34, 10.05], [-1.83, 9.45, 9.99], [1.83, 5.67, 9.99], [-1.75, 12.47, 10.01], [1.76, 2.66, 10.01], [-3.61, 8.69, 10.01], [3.62, 6.44, 10.01], [-2.69, 7.56, 11.54], [2.69, 3.78, 11.54], [0.9, 1.89, 11.54], [-0.9, 13.23, 11.54], [0.9, 4.9, 11.54], [-0.9, 10.22, 11.54], [-0.9, 8.68, 11.54], [0.9, 6.44, 11.54], [-0.0, 7.56, 13.09], [-0.0, 11.34, 13.09], [-1.79, 9.45, 13.09], [1.79, 5.67, 13.09], [-1.79, 12.46, 13.09], [1.79, 2.66, 13.09], [-3.58, 8.68, 13.09], [3.58, 6.44, 13.09], [-2.69, 7.56, 14.64], [2.69, 3.78, 14.64], [0.9, 1.89, 14.64], [-0.9, 13.23, 14.64], [0.9, 4.9, 14.64], [-0.9, 10.22, 14.64], [-0.9, 8.68, 14.64], [0.9, 6.44, 14.64], [-0.0, 7.56, 16.19], [-0.0, 11.34, 16.19], [-1.79, 9.45, 16.19], [1.79, 5.67, 16.19], [-1.79, 12.46, 16.19], [1.79, 2.66, 16.19], [-3.58, 8.68, 16.19], [3.58, 6.44, 16.19], [-2.69, 7.56, 17.74], [2.69, 3.78, 17.74], [0.9, 1.89, 17.74], [-0.9, 13.23, 17.74], [0.9, 4.9, 17.74], [-0.9, 10.22, 17.74], [-0.9, 8.68, 17.74], [0.9, 6.44, 17.74], [-0.02, 7.53, 19.26], [-0.01, 11.32, 19.23], [-1.8, 9.46, 19.29], [1.79, 5.67, 19.26], [-1.79, 12.47, 19.25], [1.78, 2.64, 19.3], [-3.57, 8.67, 19.32], [3.59, 6.43, 19.21], [-2.66, 7.65, 20.85], [2.58, 3.84, 20.81], [0.87, 1.8, 20.92], [-0.88, 13.24, 20.72], [0.9, 4.96, 20.82], [-0.89, 10.22, 20.84], [-0.89, 8.7, 20.89], [0.88, 6.48, 20.79], [-0.18, 14.07, 22.9], [-0.05, 3.33, 22.64], [-1.86, 9.67, 22.37], [1.7, 5.71, 22.4], [-1.89, 12.46, 22.22], [1.74, 2.69, 22.43], [-3.52, 8.74, 22.47], [3.44, 6.41, 22.07], [-0.0, 0.0, 7.11], [0.0, 3.78, 7.11], [3.24, 9.45, 6.9], [-3.23, 5.67, 6.9], [-1.57, 4.91, 6.95], [1.58, 10.22, 6.95], [1.58, 8.69, 6.95], [-1.57, 6.43, 6.94], [2.68, 7.57, 8.42], [-2.68, 3.78, 8.42], [0.82, 9.45, 8.49], [-0.81, 5.67, 8.49], [1.01, 12.47, 8.39], [-1.0, 2.65, 8.39], [4.36, 8.69, 8.39], [-4.36, 6.43, 8.39], [5.37, 7.56, 10.05], [-0.0, 3.78, 10.05], [3.54, 9.45, 9.99], [-3.54, 5.67, 9.99], [-1.75, 4.91, 10.01], [1.76, 10.22, 10.01], [1.76, 8.69, 10.01], [-1.76, 6.44, 10.01], [2.69, 7.56, 11.54], [2.69, 11.34, 11.54], [0.9, 9.45, 11.54], [-0.9, 5.67, 11.54], [0.9, 12.46, 11.54], [-0.9, 2.66, 11.54], [4.48, 8.68, 11.54], [-4.48, 6.44, 11.54], [5.37, 7.56, 13.09], [-0.0, 3.78, 13.09], [3.58, 9.45, 13.09], [-3.58, 5.67, 13.09], [-1.79, 4.9, 13.09], [1.79, 10.22, 13.09], [1.79, 8.68, 13.09], [-1.79, 6.44, 13.09], [2.69, 7.56, 14.64], [2.69, 11.34, 14.64], [0.9, 9.45, 14.64], [-0.9, 5.67, 14.64], [0.9, 12.46, 14.64], [-0.9, 2.66, 14.64], [4.48, 8.68, 14.64], [-4.48, 6.44, 14.64], [5.37, 7.56, 16.19], [-0.0, 3.78, 16.19], [3.58, 9.45, 16.19], [-3.58, 5.67, 16.19], [-1.79, 4.9, 16.19], [1.79, 10.22, 16.19], [1.79, 8.68, 16.19], [-1.79, 6.44, 16.19], [2.69, 7.56, 17.74], [2.69, 11.34, 17.74], [0.9, 9.45, 17.74], [-0.9, 5.67, 17.74], [0.9, 12.46, 17.74], [-0.9, 2.66, 17.74], [4.48, 8.68, 17.74], [-4.48, 6.44, 17.74], [-0.02, 0.08, 19.26], [0.01, 3.77, 19.32], [3.56, 9.46, 19.24], [-3.6, 5.69, 19.33], [-1.79, 4.91, 19.3], [1.79, 10.22, 19.26], [1.78, 8.69, 19.25], [-1.81, 6.44, 19.32], [2.68, 7.52, 20.71], [2.71, 11.29, 20.75], [0.91, 9.43, 20.77], [-0.86, 5.63, 20.87], [0.96, 12.42, 20.93], [-0.89, 2.68, 20.8], [4.46, 8.71, 20.72], [-4.46, 6.38, 21.02], [0.1, 7.6, 22.26], [0.03, 11.24, 22.21], [3.61, 9.36, 22.21], [-3.32, 5.72, 22.37], [-1.59, 4.95, 22.49], [1.8, 10.22, 22.27], [1.84, 8.71, 22.32], [-1.58, 6.48, 22.51], [0.09, 5.59, 41.02], [-0.73, 11.81, 41.06], [3.93, 7.85, 41.1], [1.37, 3.81, 40.98], [-0.17, 2.14, 40.83], [-0.21, 9.73, 40.83], [-4.04, 8.16, 40.68], [-1.4, 4.15, 40.74], [-0.84, 7.61, 40.87], [0.08, 13.84, 40.67], [1.46, 9.65, 39.5], [2.88, 4.28, 39.48], [1.36, 6.11, 39.36], [-3.58, 5.77, 39.21], [-2.5, 7.77, 39.24], [2.85, 7.85, 39.18], [-1.44, 9.85, 39.07], [-1.05, 2.0, 38.83], [-2.53, 3.82, 38.89], [4.26, 6.08, 38.83], [0.19, 9.45, 37.48], [-3.99, 8.06, 37.44], [1.84, 3.97, 37.47], [-1.09, 7.5, 37.34], [0.54, 5.93, 37.26], [0.55, 13.52, 37.27], [-1.09, 4.38, 37.2], [1.79, 7.93, 37.11], [1.35, 11.36, 37.1], [0.22, 2.4, 37.05], [-1.09, 13.41, 35.75], [-2.5, 8.08, 35.66], [-1.0, 9.89, 35.66], [3.94, 9.56, 35.52], [-2.48, 11.61, 35.43], [-2.48, 4.05, 35.43], [-3.54, 6.09, 35.33], [1.4, 5.76, 35.2], [2.9, 7.57, 35.19], [1.49, 2.24, 35.11], [0.2, 13.25, 33.81], [-0.96, 4.28, 33.75], [-1.4, 7.74, 33.74], [1.49, 11.28, 33.65], [-0.13, 9.71, 33.58], [-0.15, 2.15, 33.58], [1.5, 8.15, 33.51], [-1.4, 11.69, 33.42], [4.41, 7.59, 33.41], [0.2, 6.18, 33.35], [-3.88, 9.63, 32.05], [-2.47, 4.3, 31.96], [-3.97, 6.1, 31.96], [1.83, 5.77, 31.82], [2.89, 7.82, 31.73], [-2.48, 7.83, 31.73], [-1.43, 2.31, 31.64], [-1.0, 9.54, 31.5], [-2.49, 11.35, 31.5], [-1.09, 6.02, 31.41], [0.2, 1.9, 30.11], [1.37, 8.06, 30.05], [1.81, 11.52, 30.04], [4.28, 7.5, 29.95], [0.54, 13.5, 29.88], [0.56, 5.94, 29.88], [-1.09, 11.93, 29.82], [-3.57, 7.91, 29.72], [1.36, 3.8, 29.71], [0.2, 9.97, 29.65], [-1.05, 5.84, 28.33], [2.87, 8.11, 28.25], [-0.96, 2.34, 28.24], [-1.44, 9.52, 28.13], [-2.46, 4.03, 28.07], [-2.49, 11.58, 28.01], [1.84, 6.1, 27.88], [-3.93, 5.75, 27.83], [-2.45, 7.54, 27.82], [1.47, 9.83, 27.8], [0.24, 5.67, 26.3], [-0.96, 11.77, 26.36], [3.99, 7.84, 26.36], [1.5, 3.71, 26.2], [-0.14, 2.17, 26.08], [-0.16, 9.66, 26.15], [-3.87, 8.12, 26.07], [-1.41, 4.14, 26.02], [-1.0, 7.52, 25.96], [0.19, 13.74, 26.0], [1.66, 9.57, 25.05], [3.01, 4.27, 24.55], [1.39, 6.01, 24.35], [-3.73, 5.77, 24.23], [-2.51, 7.77, 24.38], [2.81, 7.77, 24.4], [-1.42, 9.79, 24.18], [-1.07, 2.13, 23.93], [2.72, 11.27, 24.3], [4.22, 6.07, 24.39]], "relaxed_positions_A": [[-0.0, 7.56, 7.11], [0.0, 11.34, 7.11], [-2.13, 9.45, 6.9], [2.14, 5.67, 6.9], [-1.57, 12.47, 6.95], [1.58, 2.65, 6.95], [-3.79, 8.69, 6.95], [3.8, 6.43, 6.94], [-2.69, 7.57, 8.42], [-2.68, 11.34, 8.42], [0.82, 1.89, 8.49], [-0.81, 13.24, 8.49], [1.01, 4.91, 8.39], [-1.0, 10.21, 8.39], [-1.01, 8.69, 8.39], [1.01, 6.43, 8.39], [-0.0, 7.56, 10.05], [-0.0, 11.34, 10.05], [-1.83, 9.45, 9.99], [1.83, 5.67, 9.99], [-1.75, 12.47, 10.01], [1.76, 2.66, 10.01], [-3.61, 8.69, 10.01], [3.62, 6.44, 10.01], [-2.69, 7.56, 11.54], [2.69, 3.78, 11.54], [0.9, 1.89, 11.54], [-0.9, 13.23, 11.54], [0.9, 4.9, 11.54], [-0.9, 10.22, 11.54], [-0.9, 8.68, 11.54], [0.9, 6.44, 11.54], [0.0, 7.56, 13.09], [0.0, 11.34, 13.09], [-1.79, 9.45, 13.09], [1.79, 5.67, 13.09], [-1.79, 12.46, 13.09], [1.79, 2.66, 13.09], [-3.58, 8.68, 13.09], [3.58, 6.44, 13.09], [-2.69, 7.56, 14.64], [2.69, 3.78, 14.64], [0.9, 1.89, 14.64], [-0.9, 13.23, 14.64], [0.9, 4.9, 14.64], [-0.9, 10.22, 14.64], [-0.9, 8.68, 14.64], [0.9, 6.44, 14.64], [0.0, 7.56, 16.19], [0.0, 11.34, 16.19], [-1.79, 9.45, 16.19], [1.79, 5.67, 16.19], [-1.79, 12.46, 16.19], [1.79, 2.66, 16.19], [-3.58, 8.68, 16.19], [3.58, 6.44, 16.19], [-2.69, 7.56, 17.74], [2.69, 3.78, 17.74], [0.9, 1.89, 17.74], [-0.9, 13.23, 17.74], [0.9, 4.9, 17.74], [-0.9, 10.22, 17.74], [-0.9, 8.68, 17.74], [0.9, 6.44, 17.74], [-0.02, 7.53, 19.29], [-0.0, 11.32, 19.26], [-1.79, 9.46, 19.3], [1.79, 5.67, 19.28], [-1.79, 12.47, 19.25], [1.78, 2.64, 19.31], [-3.57, 8.68, 19.33], [3.59, 6.44, 19.21], [-2.66, 7.63, 20.88], [2.6, 3.84, 20.84], [0.87, 1.8, 20.95], [-0.89, 13.25, 20.74], [0.9, 4.96, 20.83], [-0.89, 10.22, 20.85], [-0.88, 8.7, 20.92], [0.87, 6.48, 20.81], [-0.2, 14.0, 22.96], [-0.05, 3.36, 22.68], [-1.85, 9.67, 22.4], [1.7, 5.71, 22.42], [-1.87, 12.48, 22.24], [1.76, 2.73, 22.45], [-3.51, 8.78, 22.51], [3.43, 6.43, 22.1], [-0.0, 0.0, 7.11], [0.0, 3.78, 7.11], [3.24, 9.45, 6.9], [-3.23, 5.67, 6.9], [-1.57, 4.91, 6.95], [1.58, 10.22, 6.95], [1.58, 8.69, 6.95], [-1.57, 6.43, 6.94], [2.68, 7.57, 8.42], [-2.68, 3.78, 8.42], [0.82, 9.45, 8.49], [-0.81, 5.67, 8.49], [1.01, 12.47, 8.39], [-1.0, 2.65, 8.39], [4.36, 8.69, 8.39], [-4.36, 6.43, 8.39], [5.37, 7.56, 10.05], [-0.0, 3.78, 10.05], [3.54, 9.45, 9.99], [-3.54, 5.67, 9.99], [-1.75, 4.91, 10.01], [1.76, 10.22, 10.01], [1.76, 8.69, 10.01], [-1.76, 6.44, 10.01], [2.69, 7.56, 11.54], [2.69, 11.34, 11.54], [0.9, 9.45, 11.54], [-0.9, 5.67, 11.54], [0.9, 12.46, 11.54], [-0.9, 2.66, 11.54], [4.48, 8.68, 11.54], [-4.48, 6.44, 11.54], [5.37, 7.56, 13.09], [0.0, 3.78, 13.09], [3.58, 9.45, 13.09], [-3.58, 5.67, 13.09], [-1.79, 4.9, 13.09], [1.79, 10.22, 13.09], [1.79, 8.68, 13.09], [-1.79, 6.44, 13.09], [2.69, 7.56, 14.64], [2.69, 11.34, 14.64], [0.9, 9.45, 14.64], [-0.9, 5.67, 14.64], [0.9, 12.46, 14.64], [-0.9, 2.66, 14.64], [4.48, 8.68, 14.64], [-4.48, 6.44, 14.64], [5.37, 7.56, 16.19], [0.0, 3.78, 16.19], [3.58, 9.45, 16.19], [-3.58, 5.67, 16.19], [-1.79, 4.9, 16.19], [1.79, 10.22, 16.19], [1.79, 8.68, 16.19], [-1.79, 6.44, 16.19], [2.69, 7.56, 17.74], [2.69, 11.34, 17.74], [0.9, 9.45, 17.74], [-0.9, 5.67, 17.74], [0.9, 12.46, 17.74], [-0.9, 2.66, 17.74], [4.48, 8.68, 17.74], [-4.48, 6.44, 17.74], [-0.01, 0.07, 19.29], [0.02, 3.76, 19.34], [3.57, 9.46, 19.25], [-3.6, 5.69, 19.34], [-1.79, 4.92, 19.31], [1.79, 10.22, 19.26], [1.77, 8.7, 19.25], [-1.81, 6.44, 19.33], [2.68, 7.53, 20.73], [2.72, 11.3, 20.79], [0.92, 9.43, 20.8], [-0.86, 5.63, 20.89], [0.96, 12.43, 20.95], [-0.88, 2.68, 20.81], [4.46, 8.71, 20.73], [-4.47, 6.39, 21.02], [0.1, 7.6, 22.31], [0.03, 11.24, 22.25], [3.63, 9.36, 22.23], [-3.34, 5.72, 22.39], [-1.62, 4.95, 22.51], [1.81, 10.22, 22.29], [1.85, 8.71, 22.34], [-1.61, 6.48, 22.52], [0.09, 5.59, 41.02], [-0.73, 11.8, 41.06], [3.93, 7.84, 41.1], [1.37, 3.8, 40.98], [-0.17, 2.13, 40.83], [-0.21, 9.72, 40.83], [-4.05, 8.15, 40.68], [-1.4, 4.14, 40.74], [-0.85, 7.61, 40.87], [0.07, 13.83, 40.67], [1.45, 9.64, 39.5], [2.88, 4.27, 39.48], [1.36, 6.1, 39.36], [-3.58, 5.76, 39.2], [-2.51, 7.76, 39.24], [2.85, 7.84, 39.18], [-1.44, 9.84, 39.07], [-1.05, 1.99, 38.83], [-2.54, 3.81, 38.89], [4.25, 6.07, 38.83], [0.18, 9.44, 37.47], [-4.0, 8.05, 37.43], [1.83, 3.96, 37.47], [-1.09, 7.5, 37.34], [0.53, 5.93, 37.26], [0.55, 13.51, 37.27], [-1.1, 4.37, 37.2], [1.78, 7.92, 37.11], [1.34, 11.35, 37.1], [0.22, 2.4, 37.04], [-1.1, 13.4, 35.75], [-2.5, 8.07, 35.66], [-1.0, 9.88, 35.66], [3.94, 9.55, 35.52], [-2.49, 11.6, 35.43], [-2.49, 4.04, 35.43], [-3.55, 6.08, 35.33], [1.39, 5.75, 35.2], [2.9, 7.56, 35.19], [1.49, 2.24, 35.11], [0.2, 13.24, 33.81], [-0.97, 4.28, 33.75], [-1.41, 7.73, 33.74], [1.49, 11.27, 33.65], [-0.14, 9.7, 33.58], [-0.16, 2.14, 33.58], [1.49, 8.14, 33.51], [-1.41, 11.68, 33.42], [4.4, 7.58, 33.41], [0.19, 6.17, 33.35], [-3.88, 9.62, 32.05], [-2.48, 4.29, 31.96], [-3.97, 6.1, 31.96], [1.83, 5.77, 31.82], [2.88, 7.82, 31.73], [-2.49, 7.82, 31.73], [-1.43, 2.3, 31.64], [-1.0, 9.54, 31.5], [-2.5, 11.35, 31.5], [-1.09, 6.01, 31.41], [0.2, 1.89, 30.11], [1.36, 8.06, 30.05], [1.8, 11.51, 30.04], [4.27, 7.49, 29.95], [0.53, 13.49, 29.88], [0.55, 5.93, 29.88], [-1.1, 11.92, 29.82], [-3.57, 7.9, 29.72], [1.36, 3.79, 29.71], [0.2, 9.96, 29.65], [-1.06, 5.84, 28.32], [2.86, 8.1, 28.26], [-0.96, 2.33, 28.24], [-1.44, 9.52, 28.14], [-2.47, 4.02, 28.08], [-2.5, 11.57, 28.03], [1.84, 6.09, 27.88], [-3.93, 5.74, 27.84], [-2.46, 7.53, 27.83], [1.47, 9.81, 27.8], [0.24, 5.66, 26.32], [-0.96, 11.76, 26.37], [3.99, 7.83, 26.36], [1.5, 3.71, 26.22], [-0.16, 2.16, 26.11], [-0.18, 9.65, 26.17], [-3.87, 8.11, 26.08], [-1.41, 4.13, 26.03], [-1.0, 7.52, 25.97], [0.17, 13.75, 26.02], [1.67, 9.57, 25.07], [3.0, 4.26, 24.58], [1.38, 6.01, 24.35], [-3.76, 5.77, 24.25], [-2.52, 7.77, 24.4], [2.81, 7.76, 24.42], [-1.42, 9.79, 24.2], [-1.07, 2.13, 23.96], [2.71, 11.27, 24.33], [4.18, 6.06, 24.43]], "largest_force_eV_per_A": 0.017}, "notes_on_the_results": {"warnings": ["The joined cell has rearranged, moving an atom of Li in LiO by 1.3 Å, and another search could end elsewhere."]}, "run_times": ["structure search with the learned potential PET-MAD and D3 (276 atoms): 938 s on 16 vCPUs (AMD EPYC).", "r²SCAN+rVV10 potentials and edges of a bulk crystal in our DFT code, 2 runs (8 to 40 atoms): 4 to 9 s each on 16 vCPUs (AMD EPYC).", "HSE06 band edges of a bulk crystal in our DFT code (8 atoms): 3 s on 16 vCPUs (AMD EPYC).", "HSE06 band edges of a bulk crystal in our DFT code (40 atoms): 116 s on 60 vCPUs (AMD EPYC).", "r²SCAN+rVV10 relaxation of a slab in our DFT code, 5 runs (100 to 276 atoms): 76 to 741 s each on 16 vCPUs (Intel Xeon).", "r²SCAN+rVV10 single point of a slab in our DFT code, 2 runs (276 atoms): 267 to 349 s each on 60 vCPUs (Intel Xeon).", "r²SCAN+rVV10 single point of a slab in our DFT code, 3 runs (100 to 176 atoms): 109 to 123 s each on 16 vCPUs (Intel Xeon)."]}